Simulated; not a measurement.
{"formula": "LiMg2AtO6", "space_group": "R3", "property": "band gap", "method": {"name": "HSE06, without phonons or spin–orbit coupling, but for the values that name the coupling", "program": "dft", "known_error": "In our tests on 150 semiconductors to which it gave 1 to 4 eV, HSE06 missed the measured gap by 0.3 eV on average, and was up to about 1 eV too narrow in ionic ones."}, "notes": ["The change that spin–orbit coupling makes to the gap is from HSE06 made self-consistent with it.", "In our tests on 16 gaps under 4 eV, HSE06 with the coupling was 0.2 eV narrower than measured on average, and it can be 1 eV narrower in an ionic crystal.", "Coordinates of k are in the reciprocal axes of the conventional cell.", "The remaining notes are on the crystal's structure and ground state.", "Nearly all the compounds of At from which the hull is built are copies of like elements' compounds, so a missing competing phase is likelier than usual.", "Spin–orbit coupling, left out unless a result names it, is strong in At. In our r²SCAN tests it raised four astatides' formation energies by 0.2 eV per At atom, lowered KAtF₄'s by as much, and narrowed the astatides' gaps by up to 0.9 eV."], "structure": {"cell": {"a": 5.239, "c": 14.302}, "sites": [["Li", "3a", 0, 0, 0], ["Mg", "3a", 0, 0, 0.2217], ["Mg", "3a", 0, 0, 0.7306], ["At", "3a", 0, 0, 0.5293], ["O", "9b", 0.0175, 0.3263, 0.1265], ["O", "9b", 0.0456, 0.6779, 0.286]], "relaxed_in": "r²SCAN", "starting_structure": "a guess, made by putting other elements into another crystal's structure, with its cell estimated from like compounds, by learned potentials and a fit to DFT's volumes"}, "values": {"band_gap_eV": 2.94, "gap_type": "indirect", "valence_top_at": "zone-boundary point k = (0, 0.5, 1)", "conduction_bottom_at": "Γ", "least_direct_gap_eV": 3.05, "least_direct_gap_at": "Γ", "band_gap_with_spin_orbit_eV": 2.99, "least_direct_gap_with_spin_orbit_eV": 3.08}, "ground_state": {"method": "r²SCAN", "program": "dft", "energy_above_hull_meV_per_atom": 80, "band_gap_eV": 1.83, "band_gap_with_spin_orbit_eV": 1.87, "magnetic_order": "none"}, "run_times": {"this_property": ["HSE06 single point with band energies, 2 runs (10 atoms): 20 s (50 k-points, bands at 1 k-point) and 65 s (98 k-points, bands at 4 k-points) on 16 vCPUs (Intel Xeon).", "HSE06+SOC single point with band energies (10 atoms, 50 k-points, bands at 1 k-point): 2.2 min on 16 vCPUs (Intel Xeon).", "Together these used 58 vCPU-minutes."]}}